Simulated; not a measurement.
{"formula": "YPd3Ga4", "space_group": "P4/mmm", "property": "orbital make-up of the electronic states", "method": {"name": "r²SCAN, with Löwdin's projections of the states", "program": "our DFT code", "known_error": "In our tests on 61 crystals, our DFT code and VASP agreed within 0.05 eV on a centre and 1 point on a share nine times in ten, but another choice of orbitals often changes a share by 10 to 60% of itself, and typically moves a centre by 0.1 eV, or by 0.3 for an early metal's d and 0.7 for a metal's p."}, "notes": ["Our DFT code projects the states on free atoms' orbitals, made orthogonal by Löwdin's method, and our own script averages over energy, so counts and shares are approximate.", "A shell's centre is the mean energy of the middle 80% of its filled states, over all its element's atoms, and its marks are the means around their 10% and 90% points. Its count includes its share of the bonds, so a formally empty shell has one too.", "Energies are from the Fermi level, and states are counted down to −12 eV, or −17 for Y 4d, Ga 4s and Ga 4p. A shell may have gaps between its marks, so its centre is a mean and needn't be a level. Weight in a distant band can pull a mark far out, and the centre too.", "Densities of states are of both spins, and are converged to about 5%, except beside narrow peaks and in dips. Those at the Fermi level are averaged over about 0.1 eV, so beside a steep edge they take in its tail.", "The rest of the states lies in shells that aren't named, such as most elements' outer s, or in no orbital, as between the atoms. Most metals' empty p shells aren't projected on, so their neighbours' counts and shares take in part of that weight.", "The d shell of Y is wide enough to take in part of the neighbours' states, so its weight in the filled states and at the Fermi level can be too high."], "values": {"filled_shells": {"Y 4d": {"electrons_per_atom": 1.8, "centre_eV": -2.31, "lower_mark_eV": -5.8, "upper_mark_eV": -0.2}, "Pd 4d": {"electrons_per_atom": 9.3, "centre_eV": -3.7, "lower_mark_eV": -5.2, "upper_mark_eV": -2.2}, "Ga 4s": {"electrons_per_atom": 1.1, "centre_eV": -6.72, "lower_mark_eV": -9.3, "upper_mark_eV": -1.6}, "Ga 4p": {"electrons_per_atom": 2.1, "centre_eV": -3.5, "lower_mark_eV": -7.8, "upper_mark_eV": -0.5}}, "states_at_the_fermi_level_per_eV_per_atom": 0.46, "mean_states_per_eV_per_atom_in_ranges_from_the_fermi_level": {"−1.5 to 0 eV": 0.46, "−0.3 to 0 eV": 0.45, "0 to 0.3 eV": 0.46, "0 to 1.5 eV": 0.38}, "shares_at_the_fermi_level_percent": {"Ga 4p": 43, "Y 4d": 21, "Pd 4d": 19, "Ga 4s": 8, "the rest": 10}, "states_at_the_fermi_level_per_eV_per_atom_of_its_element": {"Y 4d": 0.76, "Pd 4d": 0.23, "Ga 4s": 0.071, "Ga 4p": 0.4}}, "structure": {"cell": {"a": 4.137, "c": 8.469}, "sites": [["Y", "1a", 0, 0, 0], ["Pd", "1b", 0, 0, 0.5], ["Pd", "2h", 0.5, 0.5, 0.1551], ["Ga", "4i", 0, 0.5, 0.3232]], "relaxed_in": "r²SCAN", "starting_structure": "a guess, made by putting other elements into a known structure and scaling its cell"}, "ground_state": {"method": "r²SCAN", "program": "our DFT code", "energy_above_hull_meV_per_atom": 125, "magnetic_order": "none"}, "notes_on_the_results": {"notes": ["Within 1.5 eV of the Fermi level the density of states, per eV and atom and averaged over about 0.1 eV, is highest (0.49) at −0.40 eV. Within 1.5 eV of the Fermi level it is lowest (0.29) at +1.45 eV."]}, "run_times": {"this_property": ["Our DFT code, r²SCAN single point with density of states (8 atoms, 405 k-points, 2,048-point k-mesh for the density of states): 16 s on 16 vCPUs (AMD EPYC)."]}}